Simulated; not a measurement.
{"series": "Local modes of N_O–v_La(+2) across hosts", "what_changes": "the host", "about": "These values are gathered from the members' own records, and the series may have further members that aren't given here. A pair of members is compared in the methods that have both. The methods disagree on it if two put it in opposite orders, each by more than any stated margin, and it's otherwise too close to tell if one is within that margin. Signs are counted likewise. A percentage is null where the mean size is within the margin. Agreement between methods doesn't show that they're right.", "quantities": [{"quantity": "the harmonic wavenumber of the highest local vibrational mode of the defect's light atoms and their neighbours, in cm⁻¹", "methods_and_checks": ["Plane-wave PAW DFT in VASP, by finite displacements, in cells of 64 to 224 sites. Each method relaxes the defect itself, on one fixed lattice. A mode counts as local only outside the host's phonon bands, so a defect with none may still vibrate faster than one whose mode lies in a gap between them. Another method's value is for the mode that is highest in r²SCAN, though it may not be that method's own highest. It's r²SCAN's value times their ratio, which may be from a smaller cell or fewer k-points. A small v is a vacancy. For modes of heavier atoms, r²SCAN passed a check against 45 measured lines in semiconductors, with none in an oxide. It found no mode for one. Its harmonic values of the rest were 2.0% off on average and 9% at worst, and its changes between defects in one host were 8% off, with the right sign in 269 of the 270 that were over 3%. HSE06 was about 2% off, and PBEsol and RPBE 3 to 4% too low."], "members": [{"member": "hexagonal La₂O₃", "note": "In r²SCAN it lies 144% above the host's phonon bands. The light atom with the largest share is N (52%), which is nearest to O at 1.25 Å and O at 1.27 Å.", "r²SCAN": 1347.0, "HSE06": 1447.0, "PBEsol": 1322.0, "RPBE": 1300.0}, {"member": "rhombohedral LaAlO₃", "note": "In r²SCAN it lies 56% above the host's phonon bands. The light atom with the largest share is N (56%), which is nearest to O at 1.29 Å and O at 1.29 Å. Its form may be metastable in r²SCAN.", "r²SCAN": 1195.0, "HSE06": 1342.0, "PBEsol": 1161.0, "RPBE": 1130.0}], "agreement": {"margin": 10.0, "all methods": {"on_each_member's_sign": {"agree": 2, "disagree": 0}, "on_each_pair's_order": {"agree": 1, "disagree": 0}}, "HSE06 against r²SCAN": {"on_each_member's_sign": {"agree": 2, "disagree": 0}, "on_each_pair's_order": {"agree": 1, "disagree": 0}, "mean_difference": 124.0, "mean_absolute_difference_as_percent_of_the_mean_size": 9.7, "mean_absolute_difference_in_changes_between_members_as_percent_of_their_mean_size": 30.9}, "PBEsol against r²SCAN": {"on_each_member's_sign": {"agree": 2, "disagree": 0}, "on_each_pair's_order": {"agree": 1, "disagree": 0}, "mean_difference": -29.5, "mean_absolute_difference_as_percent_of_the_mean_size": 2.3, "mean_absolute_difference_in_changes_between_members_as_percent_of_their_mean_size": 5.9}, "RPBE against r²SCAN": {"on_each_member's_sign": {"agree": 2, "disagree": 0}, "on_each_pair's_order": {"agree": 1, "disagree": 0}, "mean_difference": -56.0, "mean_absolute_difference_as_percent_of_the_mean_size": 4.4, "mean_absolute_difference_in_changes_between_members_as_percent_of_their_mean_size": 11.8}}}]}